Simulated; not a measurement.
{"material": "I4/mmm NbGa₃(101) on R3m Sb₂TeSe₂(0001)", "family": "metals on semiconductors and insulators", "design": {"substrate": "Sb2TeSe2", "film": "NbGa3", "fit": 1}, "method": "One abrupt interface between two stoichiometric slabs in vacuum, at 0 K, with the film strained to the substrate. Indices are on the axes of each space group's standard setting. Each crystal was relaxed beforehand in r²SCAN+rVV10 in VASP. The learned potential PET-MAD ranked its faces and endings, and with D3 chose the arrangement, and but for magnetic metals and some other magnets set the film's thinning and inner displacements and each slab's far face, which DFT holds as they are. r²SCAN+rVV10 in our DFT code (PAW, 480 eV, dipole correction) relaxed up to 6 Å on each side of the interface, and the same atoms of each slab alone, for up to three pairs of endings. The values are those of the pair with the highest work of separation less the cost of its two cuts, which is the potential's less what the bare slabs gain in DFT. Band edges are those of the unstrained bulk crystals in HSE06, plus any spin–orbit shift, lined up by the atoms' potentials in each slab's middle, and followed to the interface along any field there. The spin–orbit shifts of Sb₂TeSe₂ are HSE06's own, on that build. They're how far the whole zone's edges move, against the mean potential, when the coupling is turned on. A bare slab's levels follow its field only until a band edge reaches the Fermi level, but the dipole follows it all the way, as the joined cell's levels do.", "check_against_measurements": {"summary": "The barriers were compared with published measurements on 249 pairs, whatever face was measured and with a pair's two barriers related by its measured gap, and were 0.45 eV off for electrons and 0.53 for holes (root mean square), with the largest misses on wide gaps. Their differences between two substrates under one metal beat predicting none, though for electrons only narrowly without the gaps of over 5 eV, but those between two metals on one substrate didn't: they were 0.44 eV off against 0.38, though 70% of those measured at 0.2 eV or more had the right sign. The works were compared with those of 62 pairs, mostly from liquid drops on ceramics or glass and then raised by 28% (the median by which the solid metals' calculated surface energies exceed their liquids' measured surface tensions), and were 0.76 J/m² too high on average, most of all on nitrides, SiC and diamond, and their differences were worse than predicting none (1.04 against 0.54 J/m²). The dipole is unchecked. Where two metals' barriers were calculated to differ by 0.65 eV or more, the measured difference was typically a third of that, so a ranking of metals is the calculation's, and may not hold in real contacts. The 25 electron barriers that were calculated at 0.6 eV or less, with 1.5 eV or more for holes, were 0.5 eV too low on average. About a fifth of the library was added after this comparison: most of its magnets, ordered alloys and semimetals, every crystal of over 24 atoms, and those with Pr, Nd or a noble gas. Eleven electron barriers with those metals, seven of them Cr's, were then 0.77 eV off, or 0.43 without Cr on BN, which was 2.2 eV too low. Three more were stopped unfinished.", "properties": {"electron barrier": {"bar": "missed, with an error in a change of substrate of 0.63 eV, against a bar of 0.40 and 1.31 for predicting no change", "least_change_taken_as_resolved": "0.65 eV"}, "hole barrier": {"bar": "missed, with an error in a change of substrate of 0.80 eV, against a bar of 0.40 and 1.71 for predicting no change", "least_change_taken_as_resolved": "0.8 eV"}}, "failed": {"a barrier's change between two metals on one substrate": "an error of 0.44 eV, against a bar of 0.40 and 0.38 for predicting no change", "work of separation": "an error in a change of 1.04 J/m², against a bar of 0.45 and 0.54 for predicting no change"}}, "known_limit": "Against measurements of liquid metals on crystals with a gap, this method's works of separation did worse than predicting no change. They are those of ideal, clean faces, and can be many times the measured ones, above all on diamond, SiC and nitrides. Our DFT code often warns that a k-mesh, which is shifted off Γ, lacks the crystal's symmetry. For 107 bulk crystals with that warning, the HSE06 gaps were within 0.1 eV of VASP's. Its effect on the slabs is untested.", "warnings": ["Nothing tests how far the two crystals would react in time, or whether this interface could be grown. Other faces, endings or oxygen contents can give very different values."], "caution": "Some of these results are doubtful; see the notes after them.", "substrate": {"formula": "Sb2TeSe2", "space_group": "R3m", "lattice_lengths_A": [4.113, 4.113, 29.757], "face": "(0001)", "cells_in_the_ending": 1, "outer_planes_before_relaxing": "Te, Sb at 1.8 Å", "on_the_relaxed_bare_face": "each element's outermost atom lies at a depth of 0.0 Å for Te, 1.8 Å for Sb and 3.6 Å for Se", "hse06_gap_eV": 0.33, "r2scan_rvv10_gap_without_spin_orbit_coupling_eV": 0.57, "spin_orbit_coupling_included": true, "bare_ionisation_energy_eV": null, "bare_electron_affinity_eV": null}, "film": {"formula": "NbGa3", "space_group": "I4/mmm", "lattice_lengths_A": [3.779, 3.779, 8.69], "face": "(101)", "cells_in_the_ending": 1, "outer_planes_before_relaxing": "Ga, Nb at 0.9 Å, Ga at 1.7 Å, Ga at 2.6 Å", "on_the_relaxed_bare_face": "each element's outermost atom lies at a depth of 0.0 Å for Ga and 0.9 Å for Nb", "note": "The lattice lengths are the unstrained crystal's, and the bare levels the strained film's.", "bare_work_function_eV": 4.59}, "fit": "5 cells of NbGa₃(101) on 6 of Sb₂TeSe₂(0001), with [1-3-1] along [10-10], in 87.9 Å² and 170 atoms; the film is strained by +2.1% and −3.8% in the plane and +0.8% along its normal", "values": {"electron_barrier_eV": -0.06, "hole_barrier_eV": 0.39, "work_of_separation_J_per_m2": 1.2, "shortest_distance_across_A": 2.54, "interface_dipole_eV": 0.03}, "standard_errors": {"electron_barrier_eV": 0.07, "hole_barrier_eV": 0.07, "interface_dipole_eV": 0.07}, "definitions": {"electron_barrier_eV": "The substrate's conduction edge less the Fermi level.", "hole_barrier_eV": "The Fermi level less the substrate's valence edge.", "work_of_separation_J_per_m2": "The energy to part the interface into two relaxed slabs, with the film still strained.", "shortest_distance_across_A": "The shortest distance between an atom of the substrate and one of the film.", "interface_dipole_eV": "How far joining raises the film's levels against the substrate's, from where a common vacuum level puts them.", "standard_errors": "Rough allowances for tied endings, a field in a slab, charge in r²SCAN's bands or a semimetal's gap on the k-mesh. They aren't statistical, and leave out the method's own error."}, "search": ["the learned potential PET-MAD, with D3's dispersion, relaxed 32 placings of 2 pairs of endings, and has a work of separation of 1.30 J/m² for this one", "Sb₂TeSe₂ ends, before relaxing and in one cell of its face, in Te, Sb at 1.8 Å", "NbGa₃ ends, before relaxing and in one cell of its face, in Ga, Nb at 0.9 Å, Ga at 1.7 Å, Ga at 2.6 Å"], "other_endings": null, "bonding": "shortest distance across 2.54 Å (Ga–Te, the film's atom first); contacts within 1.17 times their covalent radii and 0.7 Å of both atoms' shortest: Ga–Te 6.8 per nm² at 2.54–3.00 Å, Ga–Sb 1.1 per nm² at 2.74 Å, Nb–Te 8.0 per nm² at 2.76–2.98 Å", "structure": {"cell_A": [[0.0, 7.125, 0.0], [-12.34, 0.0, 0.0], [0.0, 0.0, 56.0]], "symbols": "Se Sb Se Sb Te Se Sb Se Sb Te Se Sb Se Sb Te Se Sb Se Sb Te Se Sb Se Sb Te Se Sb Se Sb Te Se Sb Se Sb Te Se Sb Se Sb Te Se Sb Se Sb Te Se Sb Se Sb Te Se Sb Se Sb Te Se Sb Se Sb Te Se Sb Se Sb Te Se Sb Se Sb Te Se Sb Se Sb Te Se Sb Se Sb Te Se Sb Se Sb Te Se Sb Se Sb Te Ga Ga Nb Ga Ga Ga Nb Ga Ga Ga Nb Ga Ga Ga Nb Ga Ga Ga Nb Ga Ga Ga Nb Ga Ga Ga Nb Ga Ga Ga Nb Ga Ga Ga Nb Ga Ga Ga Nb Ga Ga Ga Nb Ga Ga Ga Nb Ga Ga Ga Nb Ga Ga Ga Nb Ga Ga Ga Nb Ga Ga Ga Nb Ga Ga Ga Nb Ga Ga Ga Nb Ga Ga Ga Nb Ga Ga Ga Nb Ga", "substrate_atoms": 90, "positions_from_the_learned_potential_A": [[-8.22, 2.37, 6.75], [-6.17, 3.56, 8.24], [-6.16, 1.19, 10.07], [-8.23, 2.37, 11.92], [-8.23, 0.0, 13.69], [-6.17, 1.19, 16.68], [-8.23, 2.37, 18.19], [-8.23, 0.0, 19.99], [-6.17, 1.19, 21.84], [-8.23, 2.37, 23.61], [-8.23, 0.0, 26.6], [-6.17, 1.19, 28.11], [-8.26, 2.29, 29.95], [-4.93, 5.55, 32.24], [-6.27, 0.42, 34.98], [-10.28, 5.94, 6.75], [-8.22, 7.12, 8.24], [-8.22, 4.75, 10.07], [-10.28, 5.94, 11.92], [-10.28, 3.56, 13.69], [-8.23, 4.75, 16.68], [-10.28, 5.94, 18.19], [-10.28, 3.56, 19.99], [-8.23, 4.75, 21.84], [-10.28, 5.94, 23.61], [-10.28, 3.56, 26.6], [-8.23, 4.75, 28.11], [-10.24, 6.05, 29.97], [-7.12, 3.8, 32.98], [-9.73, 5.08, 34.56], [-4.11, 2.37, 6.75], [-2.05, 3.56, 8.24], [-2.05, 1.19, 10.07], [-4.11, 2.37, 11.92], [-4.11, 0.0, 13.69], [-2.06, 1.19, 16.68], [-4.11, 2.37, 18.19], [-4.11, 0.0, 19.99], [-2.06, 1.19, 21.84], [-4.11, 2.37, 23.61], [-4.11, 0.0, 26.6], [-2.06, 1.19, 28.11], [-4.17, 2.34, 29.76], [-0.8, 0.03, 31.9], [-1.24, 1.49, 35.01], [-6.17, 5.94, 6.75], [-4.11, 7.12, 8.24], [-4.11, 4.75, 10.07], [-6.17, 5.94, 11.92], [-6.17, 3.56, 13.69], [-4.11, 4.75, 16.68], [-6.17, 5.94, 18.19], [-6.17, 3.56, 19.99], [-4.11, 4.75, 21.84], [-6.17, 5.94, 23.61], [-6.17, 3.56, 26.6], [-4.11, 4.75, 28.11], [-6.12, 5.92, 29.85], [-4.38, 2.74, 32.36], [-3.89, 4.32, 35.19], [-12.34, 2.37, 6.75], [-10.28, 3.56, 8.24], [-10.28, 1.19, 10.07], [-12.34, 2.37, 11.92], [-12.34, 0.0, 13.69], [-10.28, 1.19, 16.68], [-0.0, 2.37, 18.19], [-12.34, 0.0, 19.99], [-10.28, 1.19, 21.84], [-12.34, 2.37, 23.61], [-12.34, 0.0, 26.6], [-10.28, 1.19, 28.11], [-12.31, 2.4, 29.91], [-8.42, 0.14, 31.49], [-10.52, 1.11, 33.35], [-2.05, 5.94, 6.75], [-12.34, 7.12, 8.24], [-12.33, 4.75, 10.07], [-2.06, 5.94, 11.92], [-2.06, 3.56, 13.69], [-12.34, 4.75, 16.68], [-2.06, 5.94, 18.19], [-2.06, 3.56, 19.99], [-12.34, 4.75, 21.84], [-2.06, 5.94, 23.61], [-2.06, 3.56, 26.6], [-0.0, 4.75, 28.11], [-2.03, 5.96, 29.82], [-10.75, 3.56, 31.87], [-0.77, 4.61, 33.18], [-10.65, 3.86, 49.25], [-0.83, 4.24, 48.6], [-1.1, 1.73, 47.63], [-11.32, 3.38, 46.7], [-1.74, 3.62, 45.91], [-11.93, 5.27, 45.01], [-12.27, 2.66, 44.14], [-10.13, 4.32, 43.27], [-0.57, 4.54, 42.39], [-0.9, 1.92, 41.52], [-11.09, 3.58, 40.71], [-1.55, 3.8, 39.77], [-11.79, 5.42, 38.94], [-12.07, 2.84, 37.93], [-0.1, 0.23, 37.28], [-0.39, 4.81, 36.23], [-0.78, 6.71, 49.25], [-3.3, 7.09, 48.6], [-3.57, 4.58, 47.63], [-1.44, 6.23, 46.7], [-4.21, 6.47, 45.91], [-2.06, 1.0, 45.01], [-2.39, 5.51, 44.14], [-0.26, 0.05, 43.27], [-3.04, 0.26, 42.39], [-3.36, 4.79, 41.47], [-1.22, 6.43, 40.69], [-4.09, 6.71, 39.72], [-1.96, 1.11, 38.92], [-2.2, 5.64, 38.03], [-2.43, 3.04, 37.22], [-3.05, 0.35, 36.42], [-5.71, 5.28, 49.25], [-8.23, 5.67, 48.6], [-8.51, 3.15, 47.63], [-6.38, 4.81, 46.7], [-9.15, 5.05, 45.91], [-7.0, 6.7, 45.01], [-7.33, 4.09, 44.14], [-5.2, 5.75, 43.27], [-7.97, 5.96, 42.39], [-8.29, 3.35, 41.51], [-6.15, 5.0, 40.65], [-8.99, 5.25, 39.78], [-6.85, 6.88, 38.94], [-7.16, 4.22, 38.05], [-7.51, 1.63, 37.27], [-7.9, 6.1, 36.41], [-3.25, 2.43, 49.25], [-5.76, 2.82, 48.6], [-6.04, 0.3, 47.63], [-3.91, 1.96, 46.7], [-6.68, 2.2, 45.91], [-4.53, 3.85, 45.01], [-4.86, 1.24, 44.14], [-2.73, 2.9, 43.27], [-5.51, 3.11, 42.39], [-5.82, 0.5, 41.52], [-3.69, 2.18, 40.68], [-6.49, 2.39, 39.78], [-4.4, 3.99, 38.81], [-4.76, 1.57, 37.87], [-5.09, 5.97, 37.16], [-6.53, 3.5, 35.61], [-8.18, 1.01, 49.25], [-10.7, 1.39, 48.6], [-10.97, 6.0, 47.63], [-8.85, 0.53, 46.7], [-11.62, 0.77, 45.91], [-9.46, 2.42, 45.01], [-9.8, 6.94, 44.14], [-7.66, 1.47, 43.27], [-10.44, 1.69, 42.39], [-10.77, 6.2, 41.51], [-8.63, 0.73, 40.69], [-11.47, 0.99, 39.78], [-9.35, 2.58, 38.95], [-9.7, 7.11, 37.99], [-9.97, 4.47, 37.23], [-10.2, 1.86, 36.28]], "relaxed_positions_A": [[-8.22, 2.37, 6.75], [-6.17, 3.56, 8.24], [-6.16, 1.19, 10.07], [-8.23, 2.37, 11.92], [-8.23, 0.0, 13.69], [-6.17, 1.19, 16.68], [-8.23, 2.37, 18.19], [-8.23, 0.0, 19.99], [-6.17, 1.19, 21.84], [-8.23, 2.37, 23.61], [-8.23, 0.0, 26.6], [-6.17, 1.19, 28.11], [-8.26, 2.27, 29.99], [-4.83, 5.46, 32.28], [-6.32, 0.36, 35.01], [-10.28, 5.94, 6.75], [-8.22, 7.12, 8.24], [-8.22, 4.75, 10.07], [-10.28, 5.94, 11.92], [-10.28, 3.56, 13.69], [-8.23, 4.75, 16.68], [-10.28, 5.94, 18.19], [-10.28, 3.56, 19.99], [-8.23, 4.75, 21.84], [-10.28, 5.94, 23.61], [-10.28, 3.56, 26.6], [-8.23, 4.75, 28.11], [-10.24, 6.02, 29.99], [-6.94, 3.66, 33.03], [-9.56, 5.04, 34.49], [-4.11, 2.37, 6.75], [-2.05, 3.56, 8.24], [-2.05, 1.19, 10.07], [-4.11, 2.37, 11.92], [-4.11, 0.0, 13.69], [-2.06, 1.19, 16.68], [-4.11, 2.37, 18.19], [-4.11, 0.0, 19.99], [-2.06, 1.19, 21.84], [-4.11, 2.37, 23.61], [-4.11, 0.0, 26.6], [-2.06, 1.19, 28.11], [-4.17, 2.33, 29.76], [-0.72, 0.03, 31.89], [-1.3, 1.46, 35.01], [-6.17, 5.94, 6.75], [-4.11, 7.12, 8.24], [-4.11, 4.75, 10.07], [-6.17, 5.94, 11.92], [-6.17, 3.56, 13.69], [-4.11, 4.75, 16.68], [-6.17, 5.94, 18.19], [-6.17, 3.56, 19.99], [-4.11, 4.75, 21.84], [-6.17, 5.94, 23.61], [-6.17, 3.56, 26.6], [-4.11, 4.75, 28.11], [-6.15, 5.92, 29.91], [-4.21, 2.66, 32.35], [-3.81, 4.44, 35.18], [-12.34, 2.37, 6.75], [-10.28, 3.56, 8.24], [-10.28, 1.19, 10.07], [-12.34, 2.37, 11.92], [-12.34, 0.0, 13.69], [-10.28, 1.19, 16.68], [0.0, 2.37, 18.19], [-12.34, 0.0, 19.99], [-10.28, 1.19, 21.84], [-12.34, 2.37, 23.61], [-12.34, 0.0, 26.6], [-10.28, 1.19, 28.11], [-12.33, 2.38, 29.93], [-8.36, 0.09, 31.43], [-10.49, 1.07, 33.38], [-2.05, 5.94, 6.75], [-12.34, 7.12, 8.24], [-12.33, 4.75, 10.07], [-2.06, 5.94, 11.92], [-2.06, 3.56, 13.69], [-12.34, 4.75, 16.68], [-2.06, 5.94, 18.19], [-2.06, 3.56, 19.99], [-12.34, 4.75, 21.84], [-2.06, 5.94, 23.61], [-2.06, 3.56, 26.6], [0.0, 4.75, 28.11], [-2.01, 5.95, 29.85], [-10.74, 3.51, 31.92], [-0.68, 4.64, 33.26], [-10.67, 3.89, 49.26], [-0.85, 4.27, 48.61], [-1.12, 1.76, 47.64], [-11.34, 3.41, 46.72], [-1.77, 3.65, 45.92], [-11.95, 5.31, 45.02], [-12.29, 2.69, 44.15], [-10.15, 4.35, 43.28], [-0.59, 4.57, 42.4], [-0.91, 1.95, 41.52], [-11.12, 3.61, 40.7], [-1.58, 3.82, 39.77], [-11.84, 5.41, 38.91], [-12.16, 2.87, 37.83], [-0.15, 0.25, 37.3], [-0.3, 4.91, 36.16], [-0.8, 6.74, 49.26], [-3.32, 7.12, 48.61], [-3.59, 4.61, 47.64], [-1.46, 6.26, 46.72], [-4.23, 6.5, 45.92], [-2.08, 1.03, 45.02], [-2.42, 5.54, 44.15], [-0.28, 0.08, 43.28], [-3.06, 0.3, 42.4], [-3.38, 4.81, 41.48], [-1.24, 6.45, 40.7], [-4.08, 6.71, 39.73], [-2.0, 1.14, 38.92], [-2.2, 5.65, 38.01], [-2.52, 3.07, 37.2], [-3.1, 0.36, 36.43], [-5.74, 5.32, 49.26], [-8.25, 5.7, 48.61], [-8.53, 3.18, 47.64], [-6.4, 4.84, 46.72], [-9.17, 5.08, 45.92], [-7.02, 6.73, 45.02], [-7.35, 4.12, 44.15], [-5.22, 5.78, 43.28], [-8.0, 6.0, 42.4], [-8.32, 3.38, 41.51], [-6.17, 5.03, 40.67], [-9.03, 5.26, 39.76], [-6.91, 6.85, 38.95], [-7.23, 4.2, 38.02], [-7.53, 1.6, 37.29], [-7.94, 6.09, 36.44], [-3.27, 2.47, 49.26], [-5.78, 2.85, 48.61], [-6.06, 0.33, 47.64], [-3.93, 1.99, 46.72], [-6.7, 2.23, 45.92], [-4.55, 3.88, 45.02], [-4.88, 1.27, 44.15], [-2.75, 2.93, 43.28], [-5.53, 3.15, 42.4], [-5.83, 0.52, 41.52], [-3.71, 2.19, 40.68], [-6.53, 2.4, 39.8], [-4.49, 3.96, 38.81], [-4.8, 1.52, 37.9], [-5.11, 5.97, 37.21], [-6.32, 3.44, 35.69], [-8.2, 1.04, 49.26], [-10.72, 1.42, 48.61], [-11.0, 6.03, 47.64], [-8.87, 0.56, 46.72], [-11.64, 0.8, 45.92], [-9.48, 2.46, 45.02], [-9.82, 6.97, 44.15], [-7.68, 1.5, 43.28], [-10.46, 1.72, 42.4], [-10.79, 6.24, 41.51], [-8.65, 0.76, 40.69], [-11.49, 1.02, 39.76], [-9.42, 2.57, 38.9], [-9.76, 7.11, 37.97], [-10.02, 4.48, 37.18], [-10.21, 1.88, 36.25]], "largest_force_eV_per_A": 0.031}, "notes_on_the_results": {"warnings": ["The slab of Sb₂TeSe₂ carries a field, by which its levels are put 0.46 eV lower at the interface than in its middle. The values are less sure for that.", "In the slab of Sb₂TeSe₂, the elements' potentials have shifted from the bulk's by amounts that differ by 0.33 eV, and their mean places its edges.", "Alone, the slab of Sb₂TeSe₂ has states deep in its gap, as a face that isn't fully reconstructed does. Its bare levels, the dipole and the work may therefore be far from a real surface's, and so may the line-up where the crystals hardly bond.", "Spin–orbit coupling may close or invert Sb₂TeSe₂'s gap, so its edges may be out by a few tenths of an eV.", "A negative barrier's size isn't reliable, since the edges were corrected after the charge had settled, and the k-mesh misses the band's extremum. It means that there is little or no barrier, and that the other is about the gap.", "The joined cell has rearranged, moving an atom of Sb in Sb₂TeSe₂ by 2.4 Å, and another search could end elsewhere.", "The crystals have begun to react or mix, and the values include that. These atoms have lost at least half of their shortest bonds to their own crystal, and are bonded to the other: 2 Te of Sb₂TeSe₂ (from Sb to Ga) and 1 Sb of Sb₂TeSe₂ (from Se to Ga).", "The comparison with measurements had no search of the whole zone, and took every spin–orbit shift from r²SCAN, so it doesn't test how the edges of Sb₂TeSe₂ are found here."], "why_null": "Values of bare_ionisation_energy_eV, bare_electron_affinity_eV and other_endings that aren't known to be sound are left out."}, "run_times": ["structure search with the learned potential PET-MAD and D3 (170 atoms): 281 s on 16 vCPUs (AMD EPYC).", "r²SCAN+rVV10 potentials and edges of a bulk crystal in our DFT code (5 atoms): 6 s on 16 vCPUs (AMD EPYC).", "HSE06 band edges of a bulk crystal in our DFT code (5 atoms): 21 s on 16 vCPUs (Intel Xeon).", "r²SCAN+rVV10 relaxation of a slab in our DFT code, 5 runs (80 to 170 atoms): 65 to 623 s each on 16 vCPUs (AMD EPYC).", "r²SCAN+rVV10 single point of a slab in our DFT code, 2 runs (170 atoms): 522 to 565 s each on 60 vCPUs (AMD EPYC, Intel Xeon).", "r²SCAN+rVV10 single point of a slab in our DFT code, 3 runs (80 to 90 atoms): 63 to 278 s each on 16 vCPUs (AMD EPYC, Intel Xeon).", "HSE06 band edges of Sb₂TeSe₂, at listed points and over the zone, in our DFT code (5 atoms): 22 s on 16 vCPUs (Intel Xeon).", "HSE06 band edges of Sb₂TeSe₂ over the zone, without and with spin–orbit coupling, each started from r²SCAN, in our DFT code (5 atoms): 251 s on 16 vCPUs (Intel Xeon)."]}